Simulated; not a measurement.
{"formula": "Cs2AgCmBr6", "space_group": "Fm-3m", "property": "orbital make-up of the electronic states", "method": {"name": "r²SCAN+rVV10, with Löwdin's projections of the states", "program": "our DFT code", "known_error": "In our tests on 61 crystals, our DFT code and VASP agreed within 0.05 eV on a centre and 1 point on a share nine times in ten, but another choice of orbitals often changes a share by 10 to 60% of itself, and typically moves a centre by 0.1 eV, or by 0.3 for an early metal's d and 0.7 for a metal's p."}, "notes": ["Our DFT code projects the states on free atoms' orbitals, made orthogonal by Löwdin's method, and our own script averages over energy, so counts and shares are approximate.", "A shell's centre is the mean energy of the middle 80% of its filled states, over all its element's atoms, and its marks are the means around their 10% and 90% points. Its count includes its share of the bonds, so a formally empty shell has one too.", "Energies are from the valence-band top, and states are counted down to −12 eV, or −17 for Cs 5p, Cm 6d and Br 4p. A shell may have gaps between its marks, so its centre is a mean and needn't be a level. Weight in a distant band can pull a mark far out, and the centre too.", "In reality the 5f states of Cm are much changed by spin–orbit coupling and by correlation, which are left out, so their figures are only a rough guide.", "The shares of the highest filled and the lowest empty state are means over any states that are degenerate with them. Those within 0.3 eV can differ, since a flatter band nearby can outweigh that state.", "The rest of the states lies in shells that aren't named, such as most elements' outer s, or in no orbital, as between the atoms. Most metals' empty p shells aren't projected on, so their neighbours' counts and shares take in part of that weight.", "The empty d shell of Cs isn't projected on, so the other atoms' shares take in part of that weight.", "The d shell of Cm is wide enough to take in part of the neighbours' states, so its weight in the filled states can be too high.", "These states are calculated without spin–orbit coupling, which would split Br 4p and Cs 5p.", "The remaining notes are on the crystal's structure and ground state.", "Nearly all the compounds of Cm from which the hull is built are copies of like elements' compounds, so a missing competing phase is likelier than usual.", "The gap of a halide in r²SCAN+rVV10 is typically 25 to 35% too narrow, by our tests.", "With spin–orbit coupling a gap in r²SCAN+rVV10 is usually too narrow, so it needn't be nearer the real one than the gap without.", "r²SCAN+rVV10 can choose the wrong magnetic order, or give one to a crystal that really has none."], "caution": "The crystal's structure or ground state is in some doubt; see the notes after the results.", "structure": {"cell": {"a": 11.26}, "sites": [["Cs", "8c", 0.25, 0.25, 0.25], ["Ag", "4a", 0, 0, 0], ["Cm", "4b", 0.5, 0.5, 0.5], ["Br", "24e", 0.2491, 0, 0]], "relaxed_in": "r²SCAN+rVV10", "starting_structure": "a guess, made by putting other elements into another crystal's structure, with its cell estimated from like compounds, by learned potentials and a fit to DFT's volumes"}, "values": {"filled_shells": {"Cs 5p": {"electrons_per_atom": 6.0, "centre_eV": -7.53, "lower_mark_eV": -7.6, "upper_mark_eV": -7.5}, "Ag 4d": {"electrons_per_atom": 9.9, "centre_eV": -2.15, "lower_mark_eV": -3.5, "upper_mark_eV": -0.6}, "Cm 6d": {"electrons_per_atom": 1.9, "centre_eV": null, "lower_mark_eV": null, "upper_mark_eV": -1.4}, "Cm 5f": {"electrons_per_atom": 7.2, "centre_eV": -2.34, "lower_mark_eV": -2.9, "upper_mark_eV": -1.4}, "Br 4p": {"electrons_per_atom": 5.5, "centre_eV": -2.09, "lower_mark_eV": -3.5, "upper_mark_eV": -1.0}}, "shares_within_0.3_eV_of_the_valence_band_top_percent": {"Br 4p": 55, "Ag 4d": 35, "Cm 5f": 6, "Cm 6d": 1, "the rest": 3}, "shares_within_0.3_eV_of_the_conduction_band_bottom_percent": {"Cm 5f": 95, "Br 4p": 2, "the rest": 3}, "shares_of_the_highest_filled_state_percent": {"Br 4p": 60, "Ag 4d": 32, "Cm 5f": 6, "the rest": 2}, "shares_of_the_lowest_empty_state_percent": {"Cm 5f": 98, "the rest": 2}}, "ground_state": {"method": "r²SCAN+rVV10", "program": "our DFT code", "energy_above_hull_meV_per_atom": 3, "magnetic_order": "antiferromagnetic", "kind_of_order_is_decided_in_this_method": false}, "notes_on_the_results": {"notes": ["Part of Cm 6d lies far down, among the s bands, which pull its lower mark down to −14.3 eV, and can pull its centre too, which comes out at −4.33 eV, so neither is given as a value.", "The highest energy at which Cs 5p holds most of the states is −7.49 eV, and the next band begins 2.95 eV above that.", "The remaining notes are on the crystal's structure and ground state.", "The magnetic order is undecided, since the lowest states are too close to rank with confidence. The spins lie 8.0 Å or more apart and hardly couple, so they would be paramagnetic at all but the lowest temperatures."]}, "run_times": {"this_property": ["Our DFT code, r²SCAN+rVV10 single point with density of states (20 atoms, 48 k-points, 245-point k-mesh for the density of states, spin-polarised): 1.8 min on 16 vCPUs (Intel Xeon)."]}}